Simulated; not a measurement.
{"formula": "Ca7Ni4Si13", "space_group": "P4/m", "property": "plasma frequency and Fermi velocity", "method": {"name": "r²SCAN", "program": "The DFT code and BoltzTraP2 26.3.1", "known_error": "In our tests on 28 metals, its plasma frequencies missed the measured ones by 13% in the median and were mostly too high, most of all in the magnets Fe and FeSn, at 1.7 and 2.6 times the measured."}, "notes": ["BoltzTraP2 interpolated the bands from 520 irreducible k-points. The sums over the Fermi surface are at 300 K, without spin–orbit coupling. The plasma frequency is Drude's, unscreened. All electrons are taken to have one mean free path λ, which isn't calculated. Correlations that make electrons heavier are left out."], "structure": {"cell": {"a": 9.96, "c": 4.24}, "sites": [["Ca", "1a", 0, 0, 0], ["Ca", "2f", 0, 0.5, 0.5], ["Ca", "4k", 0.3311, 0.3363, 0.5], ["Ni", "4j", 0.1128, 0.2791, 0], ["Si", "1c", 0.5, 0.5, 0], ["Si", "4j", 0.1172, 0.7164, 0], ["Si", "4j", 0.2119, 0.4967, 0], ["Si", "4k", 0.0652, 0.1889, 0.5]], "relaxed_in": "r²SCAN", "starting_structure": "a guess, made by putting other elements into another crystal's structure, and relaxing or resizing it with learned potentials"}, "values": {"plasma_frequency_eV": 2.43, "rms_fermi_velocity_1e5_m_per_s": 3.25, "resistivity_times_mean_free_path_1e-16_ohm_m2": 29.1, "lowest_plasma_frequency_eV": 1.65, "highest_plasma_frequency_eV": 3.51, "resistivity_times_mean_free_path_along_best_axis_1e-16_ohm_m2": 14.8, "resistivity_times_mean_free_path_along_worst_axis_1e-16_ohm_m2": 56.6}, "ground_state": {"method": "r²SCAN", "program": "dft", "energy_above_hull_meV_per_atom": 109, "magnetic_order": "none"}, "notes_on_the_results": {"notes": ["The plasma frequency is 1.65 eV in the ab plane and 3.51 along c, with a root mean square of 2.43. On their own k-mesh, these sums have 0.38 states per eV and atom at the Fermi level.", "The resistivity times λ is 56.6 × 10⁻¹⁶ Ω m² in the ab plane and 14.8 along c, with a harmonic mean of 29.1."]}, "run_times": {"this_property": ["r²SCAN single point with band energies, 7 runs (24 atoms, 108 k-points): from 25 s (bands at 36 k-points) to 55 s (bands at 320 k-points) on 16 vCPUs, summing to 4.3 min.", "BoltzTraP2, band interpolation and Boltzmann transport, 4 runs (24 atoms, 8 bands): from 3 s (36 irreducible k-points) to 5 s (520 irreducible k-points) on 4 vCPUs (AMD EPYC), summing to 16 s.", "Together these used 70 vCPU-minutes."]}}